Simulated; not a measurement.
{"material": "I222 Ag₂BaSnSe₄(001) on P4₂/mnm MgSb₂O₆(001)", "family": "junctions of semiconductors and insulators", "design": {"substrate": "MgSb2O6", "film": "Ag2BaSnSe4", "fit": 1}, "method": "One abrupt interface between two stoichiometric slabs in vacuum, at 0 K, with the film strained to the substrate. Indices are on the axes of each space group's standard setting. Each crystal was relaxed beforehand in r²SCAN+rVV10 in VASP. The learned potential PET-MAD ranked its faces and endings, and with D3 chose the arrangement, and but for magnetic metals and some other magnets set the film's thinning and inner displacements and each slab's far face, which DFT holds as they are. r²SCAN+rVV10 in our DFT code (PAW, 480 eV, dipole correction) relaxed up to 6 Å on each side of the interface, and the same atoms of each slab alone, for up to three pairs of endings. The values are those of the pair with the highest work of separation less the cost of its two cuts, which is the potential's less what the bare slabs gain in DFT. Band edges are those of the unstrained bulk crystals in HSE06, plus any spin–orbit shift from r²SCAN in VASP, lined up by the atoms' potentials in each slab's middle, and followed to the interface along any field there.", "check_against_measurements": {"summary": "The valence offsets were compared with published measurements on 103 pairs, whatever face was measured, and the conduction offsets on 40, many of them derived from measured gaps. They were 0.91 and 0.93 eV off (root mean square). Half of the valence offsets were within 0.38 eV, but 19 missed by over 1 eV, and the worst by 3.9 eV. Sorted afterwards, those with a face that is said to be made neutral by a partly filled plane, or with a warning of a field, did no better than predicting no change, and those with a gap of over 6 eV were about 1.2 eV off. The work and the dipole are unchecked. About a fifth of the library was added after this comparison: most of its magnets, ordered alloys and semimetals, every crystal of over 24 atoms, and those with Pr, Nd or a noble gas.", "properties": {"valence offset": {"bar": "missed, with a mean error in a change of 0.92 eV, against a bar of 0.35 and 1.76 for predicting no change", "least_change_taken_as_resolved": "0.95 eV"}, "conduction offset": {"bar": "missed, with a mean error in a change of 0.70 eV, against a bar of 0.35 and 1.42 for predicting no change", "least_change_taken_as_resolved": "0.95 eV"}}}, "warnings": ["Nothing tests how far the two crystals would react in time, or whether this interface could be grown. Other faces, endings or oxygen contents can give very different values."], "caution": "Some of these results are doubtful; see the notes after them.", "substrate": {"formula": "MgSb2O6", "space_group": "P4_2/mnm", "lattice_lengths_A": [4.65, 4.65, 9.254], "face": "(001)", "cells_in_the_ending": 1, "outer_planes_before_relaxing": "SbO₂, MgO₂ at 1.6 Å", "on_the_relaxed_bare_face": "each element's outermost atom lies at a depth of 0.0 Å for O, 0.4 Å for Sb and 1.6 Å for Mg", "hse06_gap_eV": 3.27, "r2scan_rvv10_gap_without_spin_orbit_coupling_eV": 2.16, "spin_orbit_coupling_included": true, "bare_ionisation_energy_eV": 8.27, "bare_electron_affinity_eV": 4.99}, "film": {"formula": "Ag2BaSnSe4", "space_group": "I222", "lattice_lengths_A": [7.139, 7.479, 8.349], "face": "(001)", "cells_in_the_ending": 1, "outer_planes_before_relaxing": "AgSe₂, BaSn at 1.5 Å, AgSe₂ at 3.0 Å", "on_the_relaxed_bare_face": "each element's outermost atom lies at a depth of 0.0 Å for Se, 0.2 Å for Ag, 1.3 Å for Sn and 1.6 Å for Ba", "note": "The lattice lengths are the unstrained crystal's, and the bare levels the strained film's.", "hse06_gap_eV": 0.87, "r2scan_rvv10_gap_without_spin_orbit_coupling_eV": 0.39, "spin_orbit_coupling_included": true, "bare_ionisation_energy_eV": 4.85, "bare_electron_affinity_eV": 3.98}, "fit": "2 cells of Ag₂BaSnSe₄(001) on 5 of MgSb₂O₆(001), with [110] along [120], in 108.1 Å² and 276 atoms; the film is strained by +3.0% and −1.7% in the plane and −0.7% along its normal", "values": {"valence_offset_eV": 3.1, "conduction_offset_eV": 0.71, "work_of_separation_J_per_m2": 0.88, "shortest_distance_across_A": 2.38, "interface_dipole_eV": -0.31, "alignment": "staggered (type II), with the lower conduction edge in MgSb₂O₆ and the higher valence edge in Ag₂BaSnSe₄"}, "standard_errors": {"valence_offset_eV": 0.2, "conduction_offset_eV": 0.2, "interface_dipole_eV": 0.2}, "definitions": {"valence_offset_eV": "The film's valence edge less the substrate's.", "conduction_offset_eV": "The film's conduction edge less the substrate's.", "work_of_separation_J_per_m2": "The energy to part the interface into two relaxed slabs, with the film still strained.", "shortest_distance_across_A": "The shortest distance between an atom of the substrate and one of the film.", "interface_dipole_eV": "How far joining raises the film's levels against the substrate's, from where a common vacuum level puts them.", "standard_errors": "Rough allowances for tied endings, a field in a slab, charge in r²SCAN's bands or a semimetal's gap on the k-mesh. They aren't statistical, and leave out the method's own error."}, "search": ["the learned potential PET-MAD, with D3's dispersion, relaxed 32 placings, and has a work of separation of 0.90 J/m² for this one", "MgSb₂O₆ ends, before relaxing and in one cell of its face, in SbO₂, MgO₂ at 1.6 Å", "Ag₂BaSnSe₄ ends, before relaxing and in one cell of its face, in AgSe₂, BaSn at 1.5 Å, AgSe₂ at 3.0 Å", "Ag₂BaSnSe₄ is chiral, and the search may have laid it in either hand"], "other_endings": [], "bonding": "shortest distance across 2.38 Å (Ag–O, the film's atom first); contacts within 1.17 times their covalent radii and 0.7 Å of both atoms' shortest: Ag–O 0.9 per nm² at 2.38 Å, Ba–O 3.7 per nm² at 2.42–2.82 Å, Se–Sb 3.7 per nm² at 2.61–2.90 Å", "structure": {"cell_A": [[4.65, 9.301, 0.0], [-9.301, 4.65, 0.0], [0.0, 0.0, 56.0]], "symbols": "O O Sb Mg O O Sb O O O O Sb Mg O O Sb O O O O Sb Mg O O Sb O O O O Sb Mg O O Sb O O O O Sb Mg O O Sb O O O O Sb Mg O O Sb O O O O Sb Mg O O Sb O O O O Sb Mg O O Sb O O O O Sb Mg O O Sb O O O O Sb Mg O O Sb O O O O Sb Mg O O Sb O O O O Sb Mg O O Sb O O O O Sb Mg O O Sb O O O O Sb Mg O O Sb O O O O Sb Mg O O Sb O O O O Sb Mg O O Sb O O O O Sb Mg O O Sb O O O O Sb Mg O O Sb O O O O Sb Mg O O Sb O O O O Sb Mg O O Sb O O Ag Se Se Ba Sn Se Se Ag Ag Se Se Ba Sn Se Se Ag Ag Se Se Ba Sn Se Se Ag Ag Se Se Ba Sn Se Se Ag Ag Se Se Ba Sn Se Se Ag Ag Se Se Ba Sn Se Se Ag Ag Se Se Ba Sn Se Se Ag Ag Se Se Ba Sn Se Se Ag Ag Se Se Ba Sn Se Se Ag Ag Se Se Ba Sn Se Se Ag Ag Se Se Ba Sn Se Se Ag Ag Se Se Ba Sn Se Se Ag", "substrate_atoms": 180, "positions_from_the_learned_potential_A": [[-1.28, 8.02, 6.52], [-3.37, 5.93, 6.52], [-4.65, 4.65, 6.96], [-2.33, 6.97, 8.13], [-0.91, 5.56, 8.43], [-3.74, 8.38, 8.43], [-4.65, 4.65, 9.97], [-3.25, 6.05, 9.93], [-1.41, 7.9, 9.93], [-0.92, 5.57, 11.43], [-3.73, 8.38, 11.43], [-2.32, 6.97, 11.43], [-4.65, 4.65, 13.0], [-1.44, 7.86, 13.0], [-3.21, 6.09, 13.0], [-2.33, 6.98, 14.55], [-3.73, 8.38, 14.58], [-0.92, 5.57, 14.58], [-1.4, 7.9, 16.04], [-3.25, 6.05, 16.04], [-4.65, 4.65, 16.07], [-2.33, 6.98, 17.62], [-0.89, 5.54, 17.62], [-3.76, 8.41, 17.62], [-4.64, 4.66, 19.18], [-3.27, 6.1, 19.24], [-1.42, 7.9, 19.22], [-0.95, 5.55, 20.65], [-3.72, 8.45, 20.75], [-2.33, 7.02, 20.73], [-4.65, 4.56, 22.33], [-1.43, 7.56, 22.45], [-3.34, 6.03, 22.14], [-2.11, 5.95, 23.64], [-2.63, 6.66, 25.25], [-0.52, 5.0, 23.85], [-5.93, 3.37, 6.52], [-3.37, 10.58, 6.52], [-4.65, 9.3, 6.96], [-2.33, 11.62, 8.13], [-0.91, 10.21, 8.43], [-3.74, 13.04, 8.43], [-4.65, 9.3, 9.97], [-3.25, 10.7, 9.93], [-6.06, 3.25, 9.93], [-0.92, 10.22, 11.43], [-3.73, 13.03, 11.43], [-2.32, 11.63, 11.43], [-4.65, 9.3, 13.0], [-6.09, 3.21, 13.0], [-3.21, 10.74, 13.0], [-2.33, 11.63, 14.55], [-3.73, 13.03, 14.58], [-0.92, 10.22, 14.58], [-6.05, 3.25, 16.04], [-3.25, 10.7, 16.04], [-4.65, 9.3, 16.07], [-2.33, 11.63, 17.62], [-0.89, 10.19, 17.62], [-3.76, 13.06, 17.62], [-4.64, 9.3, 19.18], [-3.25, 10.71, 19.21], [-6.04, 3.23, 19.23], [-0.96, 10.17, 20.74], [-3.71, 13.05, 20.71], [-2.33, 11.62, 20.7], [-4.82, 9.59, 22.32], [-6.05, 3.19, 22.25], [-3.24, 10.78, 22.28], [-2.3, 11.69, 23.79], [-3.66, 12.98, 24.09], [-1.15, 10.23, 24.14], [-5.93, 8.02, 6.52], [-8.02, 5.93, 6.52], [-4.65, 13.95, 6.96], [-6.98, 6.97, 8.13], [-5.56, 5.56, 8.43], [0.91, 3.73, 8.43], [-4.65, 13.95, 9.97], [-7.9, 6.05, 9.93], [-6.06, 7.9, 9.93], [-5.57, 5.57, 11.43], [0.92, 3.73, 11.43], [-6.97, 6.97, 11.43], [0.0, 0.0, 13.0], [-6.09, 7.86, 13.0], [-7.86, 6.09, 13.0], [-6.98, 6.98, 14.55], [0.92, 3.73, 14.58], [-5.57, 5.57, 14.58], [-6.05, 7.9, 16.04], [-7.9, 6.05, 16.04], [0.0, 0.0, 16.07], [-6.98, 6.98, 17.62], [-5.54, 5.54, 17.62], [0.89, 3.76, 17.62], [-9.29, 4.65, 19.18], [-7.88, 6.05, 19.21], [-6.0, 7.86, 19.22], [-5.58, 5.54, 20.71], [0.99, 3.72, 20.6], [-6.95, 6.96, 20.69], [-9.27, 4.66, 22.43], [-6.06, 8.0, 22.28], [-7.81, 6.18, 22.31], [-6.64, 6.9, 23.79], [-7.91, 7.24, 25.09], [-5.46, 5.47, 23.93], [3.37, 8.02, 6.52], [1.28, 5.93, 6.52], [0.0, 4.65, 6.96], [2.32, 6.97, 8.13], [-5.56, 10.21, 8.43], [0.91, 8.38, 8.43], [0.0, 4.65, 9.97], [1.4, 6.05, 9.93], [3.24, 7.9, 9.93], [-5.57, 10.22, 11.43], [0.92, 8.38, 11.43], [2.33, 6.97, 11.43], [-0.0, 4.65, 13.0], [3.21, 7.86, 13.0], [1.44, 6.09, 13.0], [2.33, 6.98, 14.55], [0.92, 8.38, 14.58], [-5.57, 10.22, 14.58], [3.25, 7.9, 16.04], [1.4, 6.05, 16.04], [-0.0, 4.65, 16.07], [2.33, 6.98, 17.62], [-5.54, 10.19, 17.62], [0.89, 8.41, 17.62], [-0.01, 4.65, 19.15], [1.37, 6.09, 19.19], [3.24, 7.92, 19.18], [-5.6, 10.26, 20.62], [0.88, 8.41, 20.72], [2.31, 7.04, 20.64], [0.11, 4.58, 22.1], [3.22, 7.87, 22.2], [1.43, 6.04, 22.15], [2.22, 6.95, 23.69], [1.07, 8.43, 23.93], [-5.65, 10.41, 24.0], [-1.28, 3.37, 6.52], [1.28, 10.58, 6.52], [0.0, 9.3, 6.96], [-2.33, 2.32, 8.13], [-0.91, 0.91, 8.43], [-3.74, 3.73, 8.43], [0.0, 9.3, 9.97], [1.4, 10.7, 9.93], [-1.41, 3.25, 9.93], [-0.92, 0.92, 11.43], [-3.73, 3.73, 11.43], [-2.32, 2.32, 11.43], [-0.0, 9.3, 13.0], [-1.44, 3.21, 13.0], [1.44, 10.74, 13.0], [-2.33, 2.33, 14.55], [-3.73, 3.73, 14.58], [-0.92, 0.92, 14.58], [-1.4, 3.25, 16.04], [1.4, 10.7, 16.04], [-0.0, 9.3, 16.07], [-2.33, 2.33, 17.62], [-0.89, 0.89, 17.62], [-3.76, 3.76, 17.62], [-0.02, 9.3, 19.19], [1.38, 10.69, 19.2], [-1.39, 3.22, 19.19], [-0.92, 0.89, 20.69], [-3.72, 3.71, 20.66], [-2.33, 2.29, 20.65], [-0.14, 9.27, 22.54], [-1.29, 3.14, 22.1], [1.36, 10.84, 22.3], [-2.19, 2.39, 23.68], [-3.16, 4.08, 23.87], [-0.89, 1.03, 23.98], [-3.0, 10.93, 49.29], [-2.69, 5.43, 49.48], [-7.97, 7.13, 49.48], [-6.49, 9.77, 47.9], [-1.84, 7.44, 48.17], [-6.96, 4.2, 46.64], [-3.71, 8.35, 46.64], [-3.01, 10.93, 46.37], [-5.33, 6.29, 45.46], [-7.43, 7.88, 45.32], [-3.24, 4.68, 45.32], [-1.85, 7.44, 43.9], [-6.5, 9.77, 43.9], [-4.64, 8.8, 42.46], [-6.03, 3.76, 42.46], [-5.34, 6.28, 42.4], [-3.01, 10.93, 41.24], [-2.75, 5.55, 41.19], [-7.93, 7.01, 41.19], [-6.5, 9.77, 39.75], [-1.85, 7.44, 39.75], [-6.96, 4.15, 38.31], [-3.71, 8.41, 38.31], [-3.02, 10.93, 38.25], [-5.33, 6.28, 37.09], [-7.4, 7.87, 37.05], [-3.28, 4.69, 37.04], [-1.85, 7.44, 35.61], [-6.5, 9.77, 35.6], [-4.64, 8.8, 34.17], [-6.03, 3.76, 34.16], [-5.34, 6.28, 34.11], [-3.01, 10.93, 32.95], [-2.75, 5.55, 32.9], [-7.93, 7.01, 32.9], [-6.5, 9.77, 31.46], [-1.85, 7.44, 31.46], [-6.93, 4.14, 30.09], [-3.75, 8.4, 30.07], [-0.73, 3.93, 29.86], [-5.46, 6.33, 29.09], [-7.55, 7.88, 28.78], [-3.34, 4.75, 28.82], [-1.93, 7.65, 27.34], [-6.45, 9.58, 27.25], [-4.84, 8.28, 25.79], [-6.35, 3.43, 26.29], [-4.89, 5.71, 26.32], [-0.68, 3.95, 49.29], [-5.02, 12.4, 49.48], [-1.0, 9.46, 49.48], [-4.17, 2.79, 47.9], [-8.82, 5.12, 48.17], [0.02, 6.53, 46.64], [-1.38, 1.38, 46.64], [-0.69, 3.96, 46.37], [1.64, 8.61, 45.46], [-0.45, 10.21, 45.32], [-5.57, 11.66, 45.32], [-8.82, 5.12, 43.9], [-4.17, 2.79, 43.9], [-2.31, 1.83, 42.46], [0.94, 6.08, 42.46], [1.63, 8.61, 42.4], [-0.68, 3.96, 41.24], [-5.07, 12.52, 41.19], [-0.95, 9.34, 41.19], [-4.17, 2.79, 39.75], [-8.82, 5.12, 39.75], [0.01, 6.48, 38.31], [-1.38, 1.43, 38.31], [-0.69, 3.96, 38.25], [1.64, 8.61, 37.09], [-0.42, 10.2, 37.05], [-5.6, 11.66, 37.04], [-8.82, 5.12, 35.61], [-4.17, 2.79, 35.6], [-2.31, 1.83, 34.17], [0.94, 6.08, 34.16], [1.63, 8.61, 34.11], [-0.68, 3.96, 32.95], [-5.07, 12.52, 32.9], [-0.95, 9.34, 32.9], [-4.17, 2.79, 31.46], [-8.82, 5.12, 31.46], [-0.01, 6.46, 29.99], [-1.41, 1.4, 30.03], [-3.03, 10.94, 29.88], [1.85, 8.47, 29.06], [-0.36, 10.06, 29.04], [-5.4, 11.52, 28.6], [-8.9, 5.26, 26.28], [-4.4, 2.76, 27.64], [-2.49, 1.88, 26.27], [1.02, 6.25, 26.05], [1.44, 8.76, 26.25]], "relaxed_positions_A": [[-1.28, 8.02, 6.52], [-3.37, 5.93, 6.52], [-4.65, 4.65, 6.96], [-2.33, 6.97, 8.13], [-0.91, 5.56, 8.43], [-3.74, 8.38, 8.43], [-4.65, 4.65, 9.97], [-3.25, 6.05, 9.93], [-1.41, 7.9, 9.93], [-0.92, 5.57, 11.43], [-3.73, 8.38, 11.43], [-2.32, 6.97, 11.43], [-4.65, 4.65, 13.0], [-1.44, 7.86, 13.0], [-3.21, 6.09, 13.0], [-2.33, 6.98, 14.55], [-3.73, 8.38, 14.58], [-0.92, 5.57, 14.58], [-1.4, 7.9, 16.04], [-3.25, 6.05, 16.04], [-4.65, 4.65, 16.07], [-2.33, 6.98, 17.62], [-0.89, 5.54, 17.62], [-3.76, 8.41, 17.62], [-4.64, 4.66, 19.18], [-3.26, 6.09, 19.23], [-1.41, 7.9, 19.22], [-0.95, 5.54, 20.65], [-3.71, 8.44, 20.73], [-2.33, 7.02, 20.72], [-4.66, 4.56, 22.33], [-1.43, 7.55, 22.43], [-3.35, 6.03, 22.12], [-2.13, 5.93, 23.62], [-2.62, 6.66, 25.23], [-0.55, 4.98, 23.84], [-5.93, 3.37, 6.52], [-3.37, 10.58, 6.52], [-4.65, 9.3, 6.96], [-2.33, 11.62, 8.13], [-0.91, 10.21, 8.43], [-3.74, 13.04, 8.43], [-4.65, 9.3, 9.97], [-3.25, 10.7, 9.93], [-6.06, 3.25, 9.93], [-0.92, 10.22, 11.43], [-3.73, 13.03, 11.43], [-2.32, 11.63, 11.43], [-4.65, 9.3, 13.0], [-6.09, 3.21, 13.0], [-3.21, 10.74, 13.0], [-2.33, 11.63, 14.55], [-3.73, 13.03, 14.58], [-0.92, 10.22, 14.58], [-6.05, 3.25, 16.04], [-3.25, 10.7, 16.04], [-4.65, 9.3, 16.07], [-2.33, 11.63, 17.62], [-0.89, 10.19, 17.62], [-3.76, 13.06, 17.62], [-4.63, 9.3, 19.18], [-3.25, 10.71, 19.21], [-6.03, 3.23, 19.22], [-0.96, 10.17, 20.73], [-3.7, 13.05, 20.69], [-2.33, 11.62, 20.69], [-4.83, 9.6, 22.33], [-6.05, 3.19, 22.25], [-3.26, 10.78, 22.26], [-2.33, 11.69, 23.79], [-3.68, 13.0, 24.05], [-1.2, 10.23, 24.1], [-5.93, 8.02, 6.52], [-8.02, 5.93, 6.52], [-4.65, 13.95, 6.96], [-6.98, 6.97, 8.13], [-5.56, 5.56, 8.43], [0.91, 3.73, 8.43], [-4.65, 13.95, 9.97], [-7.9, 6.05, 9.93], [-6.06, 7.9, 9.93], [-5.57, 5.57, 11.43], [0.92, 3.73, 11.43], [-6.97, 6.97, 11.43], [0.0, 0.0, 13.0], [-6.09, 7.86, 13.0], [-7.86, 6.09, 13.0], [-6.98, 6.98, 14.55], [0.92, 3.73, 14.58], [-5.57, 5.57, 14.58], [-6.05, 7.9, 16.04], [-7.9, 6.05, 16.04], [0.0, 0.0, 16.07], [-6.98, 6.98, 17.62], [-5.54, 5.54, 17.62], [0.89, 3.76, 17.62], [-9.29, 4.65, 19.19], [-7.88, 6.05, 19.22], [-6.0, 7.87, 19.22], [-5.58, 5.54, 20.69], [0.99, 3.73, 20.59], [-6.94, 6.96, 20.69], [-9.26, 4.66, 22.43], [-6.06, 8.0, 22.27], [-7.79, 6.18, 22.3], [-6.62, 6.91, 23.8], [-7.95, 7.27, 25.03], [-5.45, 5.48, 23.93], [3.37, 8.02, 6.52], [1.28, 5.93, 6.52], [0.0, 4.65, 6.96], [2.32, 6.97, 8.13], [-5.56, 10.21, 8.43], [0.91, 8.38, 8.43], [0.0, 4.65, 9.97], [1.4, 6.05, 9.93], [3.24, 7.9, 9.93], [-5.57, 10.22, 11.43], [0.92, 8.38, 11.43], [2.33, 6.97, 11.43], [0.0, 4.65, 13.0], [3.21, 7.86, 13.0], [1.44, 6.09, 13.0], [2.33, 6.98, 14.55], [0.92, 8.38, 14.58], [-5.57, 10.22, 14.58], [3.25, 7.9, 16.04], [1.4, 6.05, 16.04], [0.0, 4.65, 16.07], [2.33, 6.98, 17.62], [-5.54, 10.19, 17.62], [0.89, 8.41, 17.62], [-0.01, 4.65, 19.15], [1.37, 6.08, 19.19], [3.25, 7.92, 19.17], [-5.6, 10.26, 20.61], [0.89, 8.4, 20.71], [2.31, 7.03, 20.64], [0.13, 4.57, 22.11], [3.21, 7.88, 22.18], [1.44, 6.04, 22.15], [2.23, 6.98, 23.68], [1.08, 8.45, 23.93], [-5.64, 10.46, 23.99], [-1.28, 3.37, 6.52], [1.28, 10.58, 6.52], [0.0, 9.3, 6.96], [-2.33, 2.32, 8.13], [-0.91, 0.91, 8.43], [-3.74, 3.73, 8.43], [0.0, 9.3, 9.97], [1.4, 10.7, 9.93], [-1.41, 3.25, 9.93], [-0.92, 0.92, 11.43], [-3.73, 3.73, 11.43], [-2.32, 2.32, 11.43], [0.0, 9.3, 13.0], [-1.44, 3.21, 13.0], [1.44, 10.74, 13.0], [-2.33, 2.33, 14.55], [-3.73, 3.73, 14.58], [-0.92, 0.92, 14.58], [-1.4, 3.25, 16.04], [1.4, 10.7, 16.04], [0.0, 9.3, 16.07], [-2.33, 2.33, 17.62], [-0.89, 0.89, 17.62], [-3.76, 3.76, 17.62], [-0.02, 9.3, 19.2], [1.38, 10.69, 19.19], [-1.39, 3.23, 19.19], [-0.93, 0.89, 20.68], [-3.72, 3.71, 20.65], [-2.33, 2.29, 20.65], [-0.14, 9.28, 22.55], [-1.29, 3.14, 22.08], [1.36, 10.85, 22.29], [-2.18, 2.39, 23.67], [-3.17, 4.08, 23.84], [-0.89, 1.04, 23.95], [-3.01, 10.93, 49.27], [-2.7, 5.42, 49.45], [-7.98, 7.13, 49.46], [-6.5, 9.76, 47.87], [-1.85, 7.44, 48.14], [-6.96, 4.2, 46.62], [-3.72, 8.35, 46.62], [-3.02, 10.93, 46.34], [-5.34, 6.28, 45.44], [-7.44, 7.88, 45.29], [-3.25, 4.68, 45.29], [-1.85, 7.44, 43.87], [-6.5, 9.76, 43.87], [-4.64, 8.8, 42.43], [-6.04, 3.75, 42.43], [-5.35, 6.28, 42.37], [-3.02, 10.93, 41.21], [-2.75, 5.54, 41.17], [-7.93, 7.01, 41.16], [-6.5, 9.76, 39.72], [-1.85, 7.44, 39.72], [-6.97, 4.15, 38.29], [-3.71, 8.4, 38.28], [-3.02, 10.93, 38.23], [-5.34, 6.28, 37.07], [-7.4, 7.87, 37.02], [-3.28, 4.68, 37.02], [-1.85, 7.44, 35.58], [-6.5, 9.76, 35.58], [-4.64, 8.8, 34.14], [-6.04, 3.75, 34.14], [-5.35, 6.28, 34.08], [-3.02, 10.93, 32.92], [-2.75, 5.54, 32.87], [-7.93, 7.01, 32.87], [-6.5, 9.76, 31.43], [-1.85, 7.44, 31.43], [-6.95, 4.12, 30.06], [-3.76, 8.39, 30.05], [-0.72, 3.91, 29.93], [-5.51, 6.33, 29.04], [-7.57, 7.88, 28.71], [-3.38, 4.76, 28.71], [-1.94, 7.68, 27.31], [-6.47, 9.57, 27.18], [-4.88, 8.26, 25.69], [-6.42, 3.4, 26.24], [-4.79, 5.68, 26.32], [-0.69, 3.95, 49.27], [-5.02, 12.4, 49.45], [-1.0, 9.45, 49.46], [-4.17, 2.79, 47.87], [-8.83, 5.11, 48.14], [0.01, 6.52, 46.62], [-1.39, 1.37, 46.62], [-0.7, 3.95, 46.34], [1.64, 8.61, 45.44], [-0.46, 10.2, 45.29], [-5.57, 11.65, 45.29], [-8.83, 5.11, 43.87], [-4.18, 2.79, 43.87], [-2.32, 1.82, 42.43], [0.94, 6.08, 42.43], [1.63, 8.6, 42.37], [-0.69, 3.95, 41.21], [-5.08, 12.52, 41.17], [-0.96, 9.33, 41.16], [-4.18, 2.79, 39.72], [-8.83, 5.11, 39.72], [0.01, 6.47, 38.29], [-1.39, 1.43, 38.28], [-0.7, 3.95, 38.23], [1.63, 8.6, 37.07], [-0.43, 10.19, 37.02], [-5.61, 11.66, 37.02], [-8.83, 5.11, 35.58], [-4.18, 2.79, 35.58], [-2.32, 1.82, 34.14], [0.94, 6.08, 34.14], [1.63, 8.6, 34.08], [-0.69, 3.95, 32.92], [-5.08, 12.52, 32.87], [-0.96, 9.33, 32.87], [-4.18, 2.79, 31.43], [-8.83, 5.11, 31.43], [-0.04, 6.45, 29.95], [-1.39, 1.38, 29.98], [-3.04, 10.92, 29.94], [1.89, 8.4, 29.06], [-0.31, 10.03, 28.99], [-5.38, 11.49, 28.5], [-8.91, 5.31, 26.3], [-4.45, 2.75, 27.59], [-2.54, 1.87, 26.21], [0.99, 6.22, 25.99], [1.42, 8.73, 26.27]], "largest_force_eV_per_A": 0.026}, "notes_on_the_results": {"warnings": ["The slab of MgSb₂O₆ carries a field, by which its levels are put 0.15 eV lower at the interface than in its middle. The values are less sure for that.", "In r²SCAN's narrower gaps the two crystals' bands overlap, so charge that passes between them may make the offsets too small.", "The joined cell has rearranged, moving an atom of O in MgSb₂O₆ by 2.5 Å, and another search could end elsewhere.", "The crystals have begun to react or mix, and the values include that. These atoms have lost at least half of their shortest bonds to their own crystal, and are bonded to the other: 2 O of MgSb₂O₆ (from Mg to Ba)."]}, "run_times": ["structure search with the learned potential PET-MAD and D3 (276 atoms): 1,080 s on 16 vCPUs (AMD EPYC).", "r²SCAN+rVV10 potentials and edges of a bulk crystal in our DFT code, 2 runs (8 to 18 atoms): 7 to 8 s each on 16 vCPUs (AMD EPYC).", "HSE06 band edges of a bulk crystal in our DFT code, 2 runs (8 to 18 atoms): 8 to 16 s each on 16 vCPUs (AMD EPYC).", "r²SCAN+rVV10 relaxation of a slab in our DFT code, 3 runs (96 to 276 atoms): 139 to 1,554 s each on 16 vCPUs (Intel Xeon).", "r²SCAN+rVV10 single point of a slab in our DFT code, 3 runs (96 to 276 atoms): 88 to 370 s each on 16 vCPUs (Intel Xeon)."]}